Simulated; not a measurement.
{"series": "Ideal strengths of diamond-cubic Ge", "what_changes": "the load", "about": "These values are gathered from the members' own records, and the series may have further members that aren't given here. A pair of members is compared in the methods that have both. The methods disagree on it if two put it in opposite orders, each by more than any stated margin, and it's otherwise too close to tell if one is within that margin. Signs are counted likewise. A percentage is null where the mean size is within the margin. Agreement between methods doesn't show that they're right.", "quantities": [{"quantity": "the peak stress, in GPa", "methods_and_checks": [{"for": ["tension along [1 0 0]", "tension along [1 1 0]", "tension along [1 1 1]", "tension along [2 1 0]", "tension along [2 1 1]", "tension along [2 2 1]"], "about": "The ideal strength is the first peak of the true stress against the engineering strain, along a path that keeps the cell's periodicity and the symmetry that the load leaves. It is an upper bound for a crystal with no defects, and real ones usually fail far below it. Each functional followed its own path in VASP 6.6.1 (a patched build), but any value of HSE06's is an estimate from a single point. On the cases calculated so far, the main method missed its check against published measurements, most of them taken from abstracts or at second hand: the limit in tension should be at least the strength of the best whiskers, nanowires and sheets, and was 2.4 times that at the median of 31 axes. But it was over 10% below in 5, mostly fcc metals along [1 1 0], whose measurements are themselves doubtful. Over all, the order was right in 84% of the pairs whose measurements differ by over 30%."}, {"for": ["compression along [1 0 0]", "compression along [1 1 0]", "compression along [1 1 1]", "uniaxial strain normal to (1 0 0)", "uniaxial strain normal to (1 1 0)", "uniaxial strain normal to (1 1 1)", "biaxial tension in (1 0 0)", "biaxial tension in (1 1 0)", "biaxial tension in (1 1 1)", "hydrostatic tension"], "about": "The ideal strength is the first peak of the true stress against the engineering strain, along a path that keeps the cell's periodicity and the symmetry that the load leaves. It is an upper bound for a crystal with no defects, and real ones usually fail far below it. Each functional followed its own path in VASP 6.6.1 (a patched build), but any value of HSE06's is an estimate from a single point. Values of this sort haven't been checked against measurements."}, {"for": ["shear on (0 0 1) along [1 0 0]", "shear on (0 0 1) along [1 1 0]", "shear on (1 1 0) along [0 0 1]", "shear on (1 1 0) along [1 -1 0]", "shear on (1 1 1) along [-1 -1 2]", "shear on (1 1 1) along [1 -1 0]", "shear on (1 1 1) along [1 1 -2]"], "about": "The ideal strength is the first peak of the true stress against the engineering strain, along a path that keeps the cell's periodicity and the symmetry that the load leaves. It is an upper bound for a crystal with no defects, and real ones usually fail far below it. Each functional followed its own path in VASP 6.6.1 (a patched build), but any value of HSE06's is an estimate from a single point. On the cases calculated so far, the main method missed its check against published measurements, most of them taken from abstracts or at second hand: a crystal's lowest limit in shear differed from the stress at an indenter's first pop-in by 38% (1.9 GPa) at the median of 22 crystals, and was the higher in 12, and the order was right in 83% of the pairs whose measurements differ by over 30%."}], "members": [{"member": "tension along [1 0 0]", "note": "HSE06's estimate is rough, since on its coarser k-mesh the same estimate of r²SCAN's own stress is 14% off.", "r2SCAN": 18.1, "PBEsol": 15.4, "RPBE": 13.4, "HSE06": 18.8}, {"member": "tension along [1 1 0]", "r2SCAN": 13.4, "PBEsol": 10.9, "RPBE": 10.7, "HSE06": 14.1}, {"member": "tension along [1 1 1]", "note": "HSE06's estimate is rough, since on its coarser k-mesh the same estimate of r²SCAN's own stress is 8% off.", "r2SCAN": 14.5, "PBEsol": 13.7, "RPBE": 10.9, "HSE06": 15.1}, {"member": "tension along [2 1 0]", "note": "HSE06's estimate is rough, since on its coarser k-mesh the same estimate of r²SCAN's own stress is 21% off.", "r2SCAN": 13.9, "PBEsol": 11.5, "RPBE": 11.0, "HSE06": 14.3}, {"member": "tension along [2 1 1]", "r2SCAN": 14.5, "PBEsol": 13.2, "RPBE": 10.9, "HSE06": 15.3}, {"member": "tension along [2 2 1]", "note": "HSE06's estimate is rough, since on its coarser k-mesh the same estimate of r²SCAN's own stress is 6% off.", "r2SCAN": 14.4, "PBEsol": 12.2, "RPBE": 11.0, "HSE06": 14.8}, {"member": "compression along [1 0 0]", "note": "HSE06's estimate is rough, since on its coarser k-mesh the same estimate of r²SCAN's own stress is 15% off.", "r2SCAN": 10.0, "PBEsol": 7.49, "RPBE": 7.9, "HSE06": 11.6}, {"member": "compression along [1 1 0]", "note": "HSE06's estimate is rough, since on its coarser k-mesh the same estimate of r²SCAN's own stress is 43% off.", "r2SCAN": 23.0, "PBEsol": 17.4, "RPBE": 16.7, "HSE06": 22.7}, {"member": "compression along [1 1 1]", "note": "HSE06's estimate is rough, since on its coarser k-mesh the same estimate of r²SCAN's own stress is 11% off.", "r2SCAN": 22.3, "PBEsol": 17.0, "RPBE": 16.8, "HSE06": 24.9}, {"member": "shear on (0 0 1) along [1 0 0]", "note": "HSE06's estimate is rough, since on its coarser k-mesh the same estimate of r²SCAN's own stress is 20% off.", "r2SCAN": 10.8, "PBEsol": 8.45, "RPBE": 8.33, "HSE06": 10.7}, {"member": "shear on (0 0 1) along [1 1 0]", "note": "HSE06's estimate is rough, since on its coarser k-mesh the same estimate of r²SCAN's own stress is 7% off.", "r2SCAN": 11.4, "PBEsol": 9.13, "RPBE": 8.8, "HSE06": 12.9}, {"member": "shear on (1 1 0) along [0 0 1]", "note": "HSE06's estimate is rough, since on its coarser k-mesh the same estimate of r²SCAN's own stress is 16% off.", "r2SCAN": 12.7, "PBEsol": 10.4, "RPBE": 9.43, "HSE06": 13.5}, {"member": "shear on (1 1 0) along [1 -1 0]", "r2SCAN": 7.27, "PBEsol": 5.43, "RPBE": 5.62, "HSE06": 7.19}, {"member": "shear on (1 1 1) along [-1 -1 2]", "note": "In r²SCAN the path becomes unstable at about 23.4% strain and 9.54 GPa, which is 99% of its highest stress, by a long elastic wave that runs along about (0, 0, 1) in x, y and z and moves the atoms along (1, 0, 0.1). Beyond that the crystal would leave this path. It may fail there, or turn into a less symmetric form that carries more, which wasn't followed. HSE06's estimate is rough, since on its coarser k-mesh the same estimate of r²SCAN's own stress is 10% off.", "r2SCAN": 9.67, "PBEsol": 7.72, "RPBE": 7.27, "HSE06": 9.98}, {"member": "shear on (1 1 1) along [1 -1 0]", "note": "HSE06's estimate is rough, since on its coarser k-mesh the same estimate of r²SCAN's own stress is 26% off.", "r2SCAN": 7.19, "PBEsol": 5.52, "RPBE": 5.65, "HSE06": 7.72}, {"member": "shear on (1 1 1) along [1 1 -2]", "note": "HSE06's estimate is rough, since on its coarser k-mesh the same estimate of r²SCAN's own stress is 16% off.", "r2SCAN": 6.26, "PBEsol": 4.74, "RPBE": 4.96, "HSE06": 6.46}, {"member": "uniaxial strain normal to (1 0 0)", "note": "HSE06's estimate is rough, since on its coarser k-mesh the same estimate of r²SCAN's own stress is 7% off.", "r2SCAN": 18.3, "PBEsol": 16.5, "RPBE": 13.8, "HSE06": 18.3}, {"member": "uniaxial strain normal to (1 1 0)", "r2SCAN": 15.5, "PBEsol": 14.8, "RPBE": 11.9, "HSE06": 15.8}, {"member": "uniaxial strain normal to (1 1 1)", "note": "HSE06's estimate is rough, since on its coarser k-mesh the same estimate of r²SCAN's own stress is 8% off.", "r2SCAN": 14.2, "PBEsol": 13.6, "RPBE": 10.7, "HSE06": 14.9}, {"member": "biaxial tension in (1 0 0)", "r2SCAN": 10.7, "PBEsol": 8.37, "RPBE": 8.32, "HSE06": 10.7}, {"member": "biaxial tension in (1 1 0)", "note": "HSE06's estimate is rough, since on its coarser k-mesh the same estimate of r²SCAN's own stress is 14% off.", "r2SCAN": 12.3, "PBEsol": 11.1, "RPBE": 9.12, "HSE06": 13.0}, {"member": "biaxial tension in (1 1 1)", "r2SCAN": 12.7, "PBEsol": 12.1, "RPBE": 9.69, "HSE06": 13.0}, {"member": "hydrostatic tension", "r2SCAN": 10.8, "PBEsol": 10.4, "RPBE": 8.27, "HSE06": 10.8}], "agreement": {"margin": 0.2, "all methods": {"on_each_member's_sign": {"agree": 23, "disagree": 0}, "on_each_pair's_order": {"agree": 218, "disagree": 14, "too_close_to_tell": 21}}, "PBEsol against r2SCAN": {"on_each_member's_sign": {"agree": 23, "disagree": 0}, "on_each_pair's_order": {"agree": 233, "disagree": 6, "too_close_to_tell": 14}, "mean_difference": -2.04, "mean_absolute_difference_as_percent_of_the_mean_size": 15.4, "mean_absolute_difference_in_changes_between_members_as_percent_of_their_mean_size": 27.7}, "RPBE against r2SCAN": {"on_each_member's_sign": {"agree": 23, "disagree": 0}, "on_each_pair's_order": {"agree": 233, "disagree": 1, "too_close_to_tell": 19}, "mean_difference": -3.16, "mean_absolute_difference_as_percent_of_the_mean_size": 23.9, "mean_absolute_difference_in_changes_between_members_as_percent_of_their_mean_size": 28.0}, "HSE06 against r2SCAN": {"on_each_member's_sign": {"agree": 23, "disagree": 0}, "on_each_pair's_order": {"agree": 234, "disagree": 4, "too_close_to_tell": 15}, "mean_difference": 0.55, "mean_absolute_difference_as_percent_of_the_mean_size": 4.5, "mean_absolute_difference_in_changes_between_members_as_percent_of_their_mean_size": 14.0}}}, {"quantity": "the strain at the peak, in per cent", "methods_and_checks": [{"for": ["tension along [1 0 0]", "tension along [1 1 0]", "tension along [1 1 1]", "tension along [2 1 0]", "tension along [2 1 1]", "tension along [2 2 1]"], "about": "The ideal strength is the first peak of the true stress against the engineering strain, along a path that keeps the cell's periodicity and the symmetry that the load leaves. It is an upper bound for a crystal with no defects, and real ones usually fail far below it. Each functional followed its own path in VASP 6.6.1 (a patched build), but any value of HSE06's is an estimate from a single point. On the cases calculated so far, the main method missed its check against published measurements, most of them taken from abstracts or at second hand: the limit in tension should be at least the strength of the best whiskers, nanowires and sheets, and was 2.4 times that at the median of 31 axes. But it was over 10% below in 5, mostly fcc metals along [1 1 0], whose measurements are themselves doubtful. Over all, the order was right in 84% of the pairs whose measurements differ by over 30%."}, {"for": ["compression along [1 0 0]", "compression along [1 1 0]", "compression along [1 1 1]", "uniaxial strain normal to (1 0 0)", "uniaxial strain normal to (1 1 0)", "uniaxial strain normal to (1 1 1)", "biaxial tension in (1 0 0)", "biaxial tension in (1 1 0)", "biaxial tension in (1 1 1)", "hydrostatic tension"], "about": "The ideal strength is the first peak of the true stress against the engineering strain, along a path that keeps the cell's periodicity and the symmetry that the load leaves. It is an upper bound for a crystal with no defects, and real ones usually fail far below it. Each functional followed its own path in VASP 6.6.1 (a patched build), but any value of HSE06's is an estimate from a single point. Values of this sort haven't been checked against measurements."}, {"for": ["shear on (0 0 1) along [1 0 0]", "shear on (0 0 1) along [1 1 0]", "shear on (1 1 0) along [0 0 1]", "shear on (1 1 0) along [1 -1 0]", "shear on (1 1 1) along [-1 -1 2]", "shear on (1 1 1) along [1 -1 0]", "shear on (1 1 1) along [1 1 -2]"], "about": "The ideal strength is the first peak of the true stress against the engineering strain, along a path that keeps the cell's periodicity and the symmetry that the load leaves. It is an upper bound for a crystal with no defects, and real ones usually fail far below it. Each functional followed its own path in VASP 6.6.1 (a patched build), but any value of HSE06's is an estimate from a single point. On the cases calculated so far, the main method missed its check against published measurements, most of them taken from abstracts or at second hand: a crystal's lowest limit in shear differed from the stress at an indenter's first pop-in by 38% (1.9 GPa) at the median of 22 crystals, and was the higher in 12, and the order was right in 83% of the pairs whose measurements differ by over 30%."}], "members": [{"member": "tension along [1 0 0]", "note": "HSE06's estimate is rough, since on its coarser k-mesh the same estimate of r²SCAN's own stress is 14% off.", "r2SCAN": 25.0, "PBEsol": 23.7, "RPBE": 25.0}, {"member": "tension along [1 1 0]", "r2SCAN": 25.0, "PBEsol": 17.5, "RPBE": 25.0}, {"member": "tension along [1 1 1]", "note": "HSE06's estimate is rough, since on its coarser k-mesh the same estimate of r²SCAN's own stress is 8% off.", "r2SCAN": 17.5, "PBEsol": 18.7, "RPBE": 17.5}, {"member": "tension along [2 1 0]", "note": "HSE06's estimate is rough, since on its coarser k-mesh the same estimate of r²SCAN's own stress is 21% off.", "r2SCAN": 20.0, "PBEsol": 17.5, "RPBE": 22.5}, {"member": "tension along [2 1 1]", "r2SCAN": 20.0, "PBEsol": 20.0, "RPBE": 20.0}, {"member": "tension along [2 2 1]", "note": "HSE06's estimate is rough, since on its coarser k-mesh the same estimate of r²SCAN's own stress is 6% off.", "r2SCAN": 20.0, "PBEsol": 17.5, "RPBE": 20.0}, {"member": "compression along [1 0 0]", "note": "HSE06's estimate is rough, since on its coarser k-mesh the same estimate of r²SCAN's own stress is 15% off.", "r2SCAN": 18.0, "PBEsol": 16.0, "RPBE": 16.0}, {"member": "compression along [1 1 0]", "note": "HSE06's estimate is rough, since on its coarser k-mesh the same estimate of r²SCAN's own stress is 43% off.", "r2SCAN": 15.0, "PBEsol": 14.0, "RPBE": 14.0}, {"member": "compression along [1 1 1]", "note": "HSE06's estimate is rough, since on its coarser k-mesh the same estimate of r²SCAN's own stress is 11% off.", "r2SCAN": 17.4, "PBEsol": 15.0, "RPBE": 16.0}, {"member": "shear on (0 0 1) along [1 0 0]", "note": "HSE06's estimate is rough, since on its coarser k-mesh the same estimate of r²SCAN's own stress is 20% off.", "r2SCAN": 23.6, "PBEsol": 21.0, "RPBE": 22.2}, {"member": "shear on (0 0 1) along [1 1 0]", "note": "HSE06's estimate is rough, since on its coarser k-mesh the same estimate of r²SCAN's own stress is 7% off.", "r2SCAN": 26.8, "PBEsol": 24.5, "RPBE": 24.5}, {"member": "shear on (1 1 0) along [0 0 1]", "note": "HSE06's estimate is rough, since on its coarser k-mesh the same estimate of r²SCAN's own stress is 16% off.", "r2SCAN": 28.0, "PBEsol": 24.5, "RPBE": 26.3}, {"member": "shear on (1 1 0) along [1 -1 0]", "r2SCAN": 31.5, "PBEsol": 28.0, "RPBE": 28.0}, {"member": "shear on (1 1 1) along [-1 -1 2]", "note": "In r²SCAN the path becomes unstable at about 23.4% strain and 9.54 GPa, which is 99% of its highest stress, by a long elastic wave that runs along about (0, 0, 1) in x, y and z and moves the atoms along (1, 0, 0.1). Beyond that the crystal would leave this path. It may fail there, or turn into a less symmetric form that carries more, which wasn't followed. HSE06's estimate is rough, since on its coarser k-mesh the same estimate of r²SCAN's own stress is 10% off.", "r2SCAN": 24.5, "PBEsol": 22.3, "RPBE": 24.5}, {"member": "shear on (1 1 1) along [1 -1 0]", "note": "HSE06's estimate is rough, since on its coarser k-mesh the same estimate of r²SCAN's own stress is 26% off.", "r2SCAN": 24.5, "PBEsol": 22.5, "RPBE": 24.5}, {"member": "shear on (1 1 1) along [1 1 -2]", "note": "HSE06's estimate is rough, since on its coarser k-mesh the same estimate of r²SCAN's own stress is 16% off.", "r2SCAN": 31.5, "PBEsol": 24.5, "RPBE": 28.0}, {"member": "uniaxial strain normal to (1 0 0)", "note": "HSE06's estimate is rough, since on its coarser k-mesh the same estimate of r²SCAN's own stress is 7% off.", "r2SCAN": 30.0, "PBEsol": 30.0, "RPBE": 33.0}, {"member": "uniaxial strain normal to (1 1 0)", "r2SCAN": 24.0, "PBEsol": 27.0, "RPBE": 24.0}, {"member": "uniaxial strain normal to (1 1 1)", "note": "HSE06's estimate is rough, since on its coarser k-mesh the same estimate of r²SCAN's own stress is 8% off.", "r2SCAN": 18.0, "PBEsol": 18.0, "RPBE": 16.5}, {"member": "biaxial tension in (1 0 0)", "r2SCAN": 17.3, "PBEsol": 15.3, "RPBE": 17.0}, {"member": "biaxial tension in (1 1 0)", "note": "HSE06's estimate is rough, since on its coarser k-mesh the same estimate of r²SCAN's own stress is 14% off.", "r2SCAN": 16.0, "PBEsol": 14.0, "RPBE": 16.0}, {"member": "biaxial tension in (1 1 1)", "r2SCAN": 18.0, "PBEsol": 20.0, "RPBE": 18.0}, {"member": "hydrostatic tension", "r2SCAN": 16.0, "PBEsol": 16.0, "RPBE": 16.0}], "agreement": {"margin": 2.0, "all methods": {"on_each_member's_sign": {"agree": 23, "disagree": 0}, "on_each_pair's_order": {"agree": 151, "disagree": 8, "too_close_to_tell": 94}}, "PBEsol against r2SCAN": {"on_each_member's_sign": {"agree": 23, "disagree": 0}, "on_each_pair's_order": {"agree": 160, "disagree": 5, "too_close_to_tell": 88}, "mean_difference": -1.74, "mean_absolute_difference_as_percent_of_the_mean_size": 10.3, "mean_absolute_difference_in_changes_between_members_as_percent_of_their_mean_size": 44.0}, "RPBE against r2SCAN": {"on_each_member's_sign": {"agree": 23, "disagree": 0}, "on_each_pair's_order": {"agree": 173, "disagree": 0, "too_close_to_tell": 80}, "mean_difference": -0.57, "mean_absolute_difference_as_percent_of_the_mean_size": 4.7, "mean_absolute_difference_in_changes_between_members_as_percent_of_their_mean_size": 27.3}}}]}